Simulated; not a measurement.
{"material": "Fm-3m Co(100) on R-3c ScBO₃(10-14)", "family": "metals on semiconductors and insulators", "design": {"substrate": "ScBO3", "film": "Co Fm-3m", "fit": 1}, "method": "One abrupt interface between two stoichiometric slabs in vacuum, at 0 K, with the film strained to the substrate. Indices are on the axes of each space group's standard setting. Each crystal was relaxed beforehand in r²SCAN+rVV10 in VASP. The learned potential PET-MAD ranked its faces and endings, and with D3 chose the arrangement, and but for magnetic metals and some other magnets set the film's thinning and inner displacements and each slab's far face, which DFT holds as they are. r²SCAN+rVV10 in our DFT code (PAW, 480 eV, dipole correction) relaxed up to 6 Å on each side of the interface, and the same atoms of each slab alone, for up to three pairs of endings. The values are those of the pair with the highest work of separation less the cost of its two cuts, which is the potential's. Band edges are those of the unstrained bulk crystals in HSE06, plus any spin–orbit shift from r²SCAN in VASP, lined up by the atoms' potentials in each slab's middle, and followed to the interface along any field there.", "check_against_measurements": {"summary": "The barriers were compared with published measurements on 249 pairs, whatever face was measured and with a pair's two barriers related by its measured gap, and were 0.45 eV off for electrons and 0.53 for holes (root mean square), with the largest misses on wide gaps. Their differences between two substrates under one metal beat predicting none, though for electrons only narrowly without the gaps of over 5 eV, but those between two metals on one substrate didn't: they were 0.44 eV off against 0.38, though 70% of those measured at 0.2 eV or more had the right sign. The works were compared with those of 62 pairs, mostly from liquid drops on ceramics or glass and then raised by 28% (the median by which the solid metals' calculated surface energies exceed their liquids' measured surface tensions), and were 0.76 J/m² too high on average, most of all on nitrides, SiC and diamond, and their differences were worse than predicting none (1.04 against 0.54 J/m²). The dipole is unchecked. Where two metals' barriers were calculated to differ by 0.65 eV or more, the measured difference was typically a third of that, so a ranking of metals is the calculation's, and may not hold in real contacts. The 25 electron barriers that were calculated at 0.6 eV or less, with 1.5 eV or more for holes, were 0.5 eV too low on average. About a fifth of the library was added after this comparison: most of its magnets, ordered alloys and semimetals, every crystal of over 24 atoms, and those with Pr, Nd or a noble gas. Eleven electron barriers with those metals, seven of them Cr's, were then 0.77 eV off, or 0.43 without Cr on BN, which was 2.2 eV too low. Three more were stopped unfinished.", "properties": {"electron barrier": {"bar": "missed, with an error in a change of substrate of 0.63 eV, against a bar of 0.40 and 1.31 for predicting no change", "least_change_taken_as_resolved": "0.65 eV"}, "hole barrier": {"bar": "missed, with an error in a change of substrate of 0.80 eV, against a bar of 0.40 and 1.71 for predicting no change", "least_change_taken_as_resolved": "0.8 eV"}}, "failed": {"a barrier's change between two metals on one substrate": "an error of 0.44 eV, against a bar of 0.40 and 0.38 for predicting no change", "work of separation": "an error in a change of 1.04 J/m², against a bar of 0.45 and 0.54 for predicting no change"}}, "warnings": ["Nothing tests whether the two crystals would react, or whether this interface could be grown. Other faces, endings or oxygen contents can give very different values."], "caution": "Some of these results are doubtful; see the notes after them.", "substrate": {"formula": "ScBO3", "space_group": "R-3c", "lattice_lengths_A": [4.764, 4.764, 15.254], "face": "(10-14)", "cells_in_the_ending": 1, "outer_planes_before_relaxing": "O₂, Sc₂B₂O₂ at 0.8 Å, O₂ at 1.6 Å, O₂ at 2.8 Å", "hse06_gap_eV": 6.32, "r2scan_rvv10_gap_without_spin_orbit_coupling_eV": 4.82, "spin_orbit_coupling_included": false, "bare_ionisation_energy_eV": 8.4, "bare_electron_affinity_eV": 2.09}, "film": {"formula": "Co", "space_group": "Fm-3m", "lattice_lengths_A": [3.502, 3.502, 3.502], "face": "(100)", "cells_in_the_ending": 1, "outer_planes_before_relaxing": "Co, Co at 1.8 Å", "note": "The lattice lengths are the unstrained crystal's, and the bare levels the strained film's.", "bare_work_function_eV": 4.51}, "fit": "6 cells of Co(100) on 1 of ScBO₃(10-14), with [011] along [1-210], in 35.7 Å² and 112 atoms; the film is strained by +0.8% and −3.8% in the plane and +1.6% along its normal", "values": {"electron_barrier_eV": 1.95, "hole_barrier_eV": 4.37, "work_of_separation_J_per_m2": 1.11, "shortest_distance_across_A": 2.01, "interface_dipole_eV": 0.47}, "standard_errors": {}, "definitions": {"electron_barrier_eV": "The substrate's conduction edge less the Fermi level.", "hole_barrier_eV": "The Fermi level less the substrate's valence edge.", "work_of_separation_J_per_m2": "The energy to part the interface into two relaxed slabs, with the film still strained.", "shortest_distance_across_A": "The shortest distance between an atom of the substrate and one of the film.", "interface_dipole_eV": "How far joining raises the film's levels against the substrate's, from where a common vacuum level puts them."}, "search": ["the learned potential PET-MAD, with D3's dispersion, relaxed 32 placings, and has a work of separation of 1.41 J/m² for this one", "ScBO₃ ends, before relaxing and in one cell of its face, in O₂, Sc₂B₂O₂ at 0.8 Å, O₂ at 1.6 Å, O₂ at 2.8 Å", "the potential has no spin, and was given Ni in place of Co", "in the search, ferromagnetic Co kept its bulk's structure throughout"], "other_endings": [], "bonding": "shortest distance across 2.01 Å (Co–O, the film's atom first); contacts within 1.17 times their covalent radii and 0.7 Å of both atoms' shortest: Co–O 5.6 per nm² at 2.01–2.13 Å, Co–Sc 5.6 per nm² at 2.92–3.07 Å", "structure": {"cell_A": [[4.764, 0.0, 0.0], [0.0, 7.491, 0.0], [0.0, 0.0, 44.8]], "symbols": "O O Sc Sc B B O O O O O O Sc Sc B B O O O O O O Sc Sc B B O O O O O O Sc Sc B B O O O O O O Sc Sc B B O O O O O O Sc Sc B B O O O O O O Sc Sc B B O O O O Co Co Co Co Co Co Co Co Co Co Co Co Co Co Co Co Co Co Co Co Co Co Co Co Co Co Co Co Co Co Co Co Co Co Co Co Co Co Co Co Co Co", "substrate_atoms": 70, "positions_from_the_learned_potential_A": [[1.57, 5.29, 7.07], [3.19, 1.55, 7.07], [4.68, 0.56, 7.92], [0.08, 4.3, 7.92], [2.42, 2.4, 7.78], [2.34, 6.15, 7.78], [1.03, 2.39, 7.71], [3.73, 6.14, 7.71], [3.04, 3.33, 8.63], [1.72, 7.08, 8.63], [4.08, 0.82, 9.85], [0.68, 4.57, 9.85], [2.41, 3.57, 10.61], [2.35, 7.32, 10.61], [4.75, 5.46, 10.65], [0.01, 1.71, 10.65], [3.38, 5.46, 10.62], [1.38, 1.71, 10.62], [0.68, 6.33, 11.44], [4.08, 2.58, 11.44], [1.69, 3.86, 12.61], [3.07, 0.11, 12.61], [0.0, 6.61, 13.42], [0.0, 2.86, 13.42], [2.38, 0.99, 13.42], [2.38, 4.74, 13.42], [1.0, 0.99, 13.42], [3.76, 4.74, 13.42], [3.07, 1.87, 14.23], [1.69, 5.61, 14.23], [4.07, 6.89, 15.41], [0.69, 3.14, 15.41], [2.38, 2.15, 16.22], [2.38, 5.89, 16.22], [0.0, 4.02, 16.22], [0.0, 0.27, 16.22], [3.38, 4.02, 16.22], [1.38, 0.27, 16.22], [0.69, 4.9, 17.03], [4.07, 1.15, 17.03], [1.69, 2.43, 18.21], [3.07, 6.17, 18.21], [0.0, 5.18, 19.02], [0.0, 1.43, 19.02], [2.38, 7.05, 19.02], [2.38, 3.3, 19.02], [1.0, 7.05, 19.02], [3.76, 3.3, 19.02], [3.07, 0.44, 19.83], [1.69, 4.18, 19.83], [4.05, 5.46, 21.03], [0.69, 1.72, 21.04], [2.38, 0.68, 21.77], [2.37, 4.43, 21.79], [4.75, 2.59, 21.84], [4.75, 6.32, 21.84], [3.37, 2.56, 21.86], [1.37, 6.29, 21.86], [0.65, 3.49, 22.65], [4.09, 7.21, 22.65], [1.77, 0.89, 23.78], [3.02, 4.77, 23.8], [4.71, 3.82, 24.62], [0.03, 0.09, 24.6], [2.44, 5.6, 24.72], [2.35, 1.85, 24.56], [1.07, 5.65, 24.9], [3.72, 1.93, 24.68], [3.27, 6.44, 25.45], [1.56, 2.75, 25.21], [3.45, 2.69, 37.73], [4.64, 1.44, 35.95], [3.45, 2.69, 34.17], [4.64, 1.44, 32.39], [3.45, 2.69, 30.61], [4.64, 1.44, 28.83], [3.45, 2.69, 27.05], [3.45, 0.19, 37.73], [4.64, 6.44, 35.95], [3.45, 0.19, 34.17], [4.64, 6.44, 32.39], [3.45, 0.19, 30.61], [4.64, 6.44, 28.83], [3.45, 0.19, 27.05], [3.45, 5.19, 37.73], [4.64, 3.94, 35.95], [3.45, 5.19, 34.17], [4.64, 3.94, 32.39], [3.45, 5.19, 30.61], [4.64, 3.94, 28.83], [3.45, 5.19, 27.05], [1.07, 2.69, 37.73], [2.26, 1.44, 35.95], [1.07, 2.69, 34.17], [2.26, 1.44, 32.39], [1.07, 2.69, 30.61], [2.26, 1.44, 28.83], [1.07, 2.69, 27.05], [1.07, 0.19, 37.73], [2.26, 6.44, 35.95], [1.07, 0.19, 34.17], [2.26, 6.44, 32.39], [1.07, 0.19, 30.61], [2.26, 6.44, 28.83], [1.07, 0.19, 27.05], [1.07, 5.19, 37.73], [2.26, 3.94, 35.95], [1.07, 5.19, 34.17], [2.26, 3.94, 32.39], [1.07, 5.19, 30.61], [2.26, 3.94, 28.83], [1.07, 5.19, 27.05]], "relaxed_positions_A": [[1.57, 5.29, 7.07], [3.19, 1.55, 7.07], [4.68, 0.56, 7.92], [0.08, 4.3, 7.92], [2.42, 2.4, 7.78], [2.34, 6.15, 7.78], [1.03, 2.39, 7.71], [3.73, 6.14, 7.71], [3.04, 3.33, 8.63], [1.72, 7.08, 8.63], [4.08, 0.82, 9.85], [0.68, 4.57, 9.85], [2.41, 3.57, 10.61], [2.35, 7.32, 10.61], [4.75, 5.46, 10.65], [0.01, 1.71, 10.65], [3.38, 5.46, 10.62], [1.38, 1.71, 10.62], [0.68, 6.33, 11.44], [4.08, 2.58, 11.44], [1.69, 3.86, 12.61], [3.07, 0.11, 12.61], [0.0, 6.61, 13.42], [0.0, 2.86, 13.42], [2.38, 0.99, 13.42], [2.38, 4.74, 13.42], [1.0, 0.99, 13.42], [3.76, 4.74, 13.42], [3.07, 1.87, 14.23], [1.69, 5.61, 14.23], [4.07, 6.89, 15.41], [0.69, 3.14, 15.41], [2.38, 2.15, 16.22], [2.38, 5.89, 16.22], [0.0, 4.02, 16.22], [0.0, 0.27, 16.22], [3.38, 4.02, 16.22], [1.38, 0.27, 16.22], [0.69, 4.9, 17.03], [4.07, 1.15, 17.03], [1.69, 2.43, 18.21], [3.07, 6.17, 18.21], [0.0, 5.18, 19.02], [0.0, 1.43, 19.02], [2.38, 7.05, 19.02], [2.38, 3.3, 19.02], [1.0, 7.05, 19.02], [3.76, 3.3, 19.02], [3.07, 0.44, 19.83], [1.69, 4.18, 19.83], [4.05, 5.48, 21.0], [0.68, 1.73, 21.01], [2.37, 0.69, 21.79], [2.36, 4.45, 21.81], [4.74, 2.6, 21.82], [4.75, 6.34, 21.82], [3.36, 2.57, 21.82], [1.36, 6.32, 21.82], [0.64, 3.51, 22.61], [4.08, 7.23, 22.63], [1.75, 0.91, 23.76], [3.0, 4.78, 23.76], [4.7, 3.87, 24.61], [-0.0, 0.13, 24.61], [2.41, 5.65, 24.64], [2.32, 1.9, 24.54], [1.04, 5.7, 24.79], [3.69, 1.98, 24.67], [3.24, 6.48, 25.36], [1.5, 2.77, 25.17], [3.48, 2.67, 37.86], [4.67, 1.42, 36.08], [3.48, 2.67, 34.3], [4.67, 1.42, 32.52], [3.48, 2.68, 30.74], [4.67, 1.44, 28.95], [3.56, 2.58, 27.16], [3.48, 0.17, 37.86], [4.67, 6.41, 36.08], [3.48, 0.17, 34.3], [4.67, 6.41, 32.52], [3.48, 0.18, 30.74], [4.65, 6.41, 28.97], [3.41, 0.05, 27.19], [3.48, 5.17, 37.86], [4.67, 3.92, 36.08], [3.48, 5.17, 34.3], [4.67, 3.92, 32.52], [3.48, 5.15, 30.74], [4.69, 3.91, 28.9], [3.47, 5.1, 27.18], [1.1, 2.67, 37.86], [2.29, 1.42, 36.08], [1.1, 2.67, 34.3], [2.29, 1.42, 32.52], [1.1, 2.67, 30.73], [2.31, 1.44, 28.95], [1.18, 2.71, 27.14], [1.1, 0.17, 37.86], [2.29, 6.41, 36.08], [1.1, 0.17, 34.3], [2.29, 6.41, 32.52], [1.09, 0.17, 30.74], [2.27, 6.39, 28.99], [1.07, 0.22, 27.33], [1.1, 5.17, 37.86], [2.29, 3.92, 36.08], [1.1, 5.17, 34.3], [2.29, 3.92, 32.52], [1.09, 5.15, 30.74], [2.31, 3.91, 28.9], [1.07, 5.27, 27.19]], "largest_force_eV_per_A": 0.06}, "notes_on_the_results": {"known_limit": "Against measurements of liquid metals on crystals with a gap, this method's works of separation did worse than predicting no change. They are those of ideal, clean faces, and can be many times the measured ones, above all on diamond, SiC and nitrides. Our DFT code often warns that a k-mesh, which is shifted off Γ, lacks the crystal's symmetry. For 107 bulk crystals with that warning, the HSE06 gaps were within 0.1 eV of VASP's. Its effect on the slabs is untested. "}, "run_times": ["structure search with the learned potential PET-MAD and D3 (112 atoms): 212 s on 16 vCPUs (AMD EPYC).", "r²SCAN+rVV10 potentials and edges of a bulk crystal in our DFT code (10 atoms): 5 s on 16 vCPUs (AMD EPYC).", "HSE06 band edges of a bulk crystal in our DFT code (10 atoms): 11 s on 16 vCPUs (Intel Xeon).", "r²SCAN+rVV10 relaxation of a slab in our DFT code, 3 runs (42 to 112 atoms): 39 to 1,368 s each on 16 vCPUs (AMD EPYC, Intel Xeon).", "r²SCAN+rVV10 single point of a slab in our DFT code (112 atoms): 8,007 s on 16 vCPUs (Intel Xeon).", "r²SCAN+rVV10 single point of a slab in our DFT code, 2 runs (42 to 70 atoms): 17 to 37 s each on 16 vCPUs (AMD EPYC)."]}